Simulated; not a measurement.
{"series": "O replaced by 2 Cl, on bare rutile TiO₂(110)", "what_changes": "the coverage", "about": "These values are gathered from the members' own records, and the series may have further members that aren't given here. A pair of members is compared in the methods that have both. The methods disagree on it if two put it in opposite orders, each by more than any stated margin, and it's otherwise too close to tell if one is within that margin. Signs are counted likewise. A percentage is null where the mean size is within the margin. Agreement between methods doesn't show that they're right.", "quantities": [{"quantity": "the mean energy of O(surface) + 2 HCl(g) → 2 Cl(surface) + H₂O(g), in eV", "methods_and_checks": ["r²SCAN+rVV10, on the lowest structures that a search on learned potentials and DFT's relaxations found. A mean or a change counts from the starting surface. RPBE, rev-vdW-DF2 and HSE06 are single points on the r²SCAN+rVV10 structures and lattice, and of those only rev-vdW-DF2 has dispersion. The cell keeps the untreated lattice, so a modified layer can be strained. Energies have no zero-point, thermal or spin–orbit terms, and none is a barrier. These values haven't been checked against measurements."], "members": [{"member": "0.9 per nm², or 1/6 for each (1×1) cell of the unreconstructed face", "note": "Back bonds broken in the cell, besides those of the atoms that were exchanged: 1. Added atoms that lie beneath a neighbour: 0.", "r²SCAN+rVV10": -1.35, "RPBE": -0.58, "rev-vdW-DF2": -1.17, "HSE06": -1.04}, {"member": "1.7 per nm², or 1/3 for each (1×1) cell of the unreconstructed face", "note": "Back bonds broken in the cell, besides those of the atoms that were exchanged: 2. Added atoms that lie beneath a neighbour: 0.", "r²SCAN+rVV10": -1.27, "RPBE": -0.49, "rev-vdW-DF2": -1.11, "HSE06": -0.94}, {"member": "2.6 per nm², or 1/2 for each (1×1) cell of the unreconstructed face", "note": "Back bonds broken in the cell, besides those of the atoms that were exchanged: 1. Added atoms that lie beneath a neighbour: 0.", "r²SCAN+rVV10": -1.11, "RPBE": -0.26, "rev-vdW-DF2": -0.95, "HSE06": -0.74}, {"member": "3.5 per nm², or 2/3 for each (1×1) cell of the unreconstructed face", "note": "The added atoms lie on the surface, and break none of its back bonds.", "r²SCAN+rVV10": -0.97, "RPBE": -0.07, "rev-vdW-DF2": -0.82, "HSE06": -0.57}, {"member": "5.2 per nm², or 1 for each (1×1) cell of the unreconstructed face", "note": "Back bonds broken in the cell, besides those of the atoms that were exchanged: 3. Added atoms that lie beneath a neighbour: 0. Atoms other than H, N, O, S and halogens that lie over 1.2 Å from the starting places that they best match: 3 Ti (up to 2.5 Å; 2 lifted by over 1.5 Å, and at most 2.1). New bonds among the surface's own atoms: 1 Ti–O.", "r²SCAN+rVV10": -0.64, "RPBE": -0.06, "rev-vdW-DF2": -0.56, "HSE06": -0.36}, {"member": "7.8 per nm², or 3/2 for each (1×1) cell of the unreconstructed face", "note": "Back bonds broken in the cell, besides those of the atoms that were exchanged: 5. Added atoms that lie beneath a neighbour: 3. Atoms other than H, N, O, S and halogens that lie over 1.2 Å from the starting places that they best match: 3 Ti (up to 4.7 Å; 2 lifted by over 1.5 Å, and at most 3.8).", "r²SCAN+rVV10": -0.25, "RPBE": 0.26, "rev-vdW-DF2": -0.22, "HSE06": 0.02}], "agreement": {"margin": 0.03, "all methods": {"on_each_member's_sign": {"agree": 5, "disagree": 1}, "on_each_pair's_order": {"agree": 14, "disagree": 0, "too_close_to_tell": 1}}, "RPBE against r²SCAN+rVV10": {"on_each_member's_sign": {"agree": 5, "disagree": 1}, "on_each_pair's_order": {"agree": 14, "disagree": 0, "too_close_to_tell": 1}, "mean_difference": 0.732, "mean_absolute_difference_as_percent_of_the_mean_size": 78.5, "mean_absolute_difference_in_changes_between_members_as_percent_of_their_mean_size": 36.8}, "rev-vdW-DF2 against r²SCAN+rVV10": {"on_each_member's_sign": {"agree": 6, "disagree": 0}, "on_each_pair's_order": {"agree": 15, "disagree": 0}, "mean_difference": 0.127, "mean_absolute_difference_as_percent_of_the_mean_size": 13.6, "mean_absolute_difference_in_changes_between_members_as_percent_of_their_mean_size": 13.3}, "HSE06 against r²SCAN+rVV10": {"on_each_member's_sign": {"agree": 5, "disagree": 0, "too_close_to_tell": 1}, "on_each_pair's_order": {"agree": 15, "disagree": 0}, "mean_difference": 0.327, "mean_absolute_difference_as_percent_of_the_mean_size": 35.1, "mean_absolute_difference_in_changes_between_members_as_percent_of_their_mean_size": 12.5}}}, {"quantity": "the rise of the vacuum level over the slab's inside, in eV", "methods_and_checks": [{"for": ["0.9 per nm², or 1/6 for each (1×1) cell of the unreconstructed face", "1.7 per nm², or 1/3 for each (1×1) cell of the unreconstructed face", "2.6 per nm², or 1/2 for each (1×1) cell of the unreconstructed face", "5.2 per nm², or 1 for each (1×1) cell of the unreconstructed face", "7.8 per nm², or 3/2 for each (1×1) cell of the unreconstructed face"], "about": "r²SCAN+rVV10, on the lowest structures that a search on learned potentials and DFT's relaxations found. A mean or a change counts from the starting surface. RPBE, rev-vdW-DF2 and HSE06 are single points on the r²SCAN+rVV10 structures and lattice, and of those only rev-vdW-DF2 has dispersion. The cell keeps the untreated lattice, so a modified layer can be strained. Energies have no zero-point, thermal or spin–orbit terms, and none is a barrier. These values haven't been checked against measurements. A rebuilt layer's shift of levels depends on the structure that its search ended in, which all the methods share. In 76 such layers a second search moved it by a mean 22% (0.24 eV) in r²SCAN+rVV10, and by up to 2 eV, with a change of sign. It moved 78 plain overlayers' shifts by a mean 4%, and seven of those by 0.05 to 0.5 eV."}, {"for": ["3.5 per nm², or 2/3 for each (1×1) cell of the unreconstructed face"], "about": "r²SCAN+rVV10, on the lowest structures that a search on learned potentials and DFT's relaxations found. A mean or a change counts from the starting surface. RPBE, rev-vdW-DF2 and HSE06 are single points on the r²SCAN+rVV10 structures and lattice, and of those only rev-vdW-DF2 has dispersion. The cell keeps the untreated lattice, so a modified layer can be strained. Energies have no zero-point, thermal or spin–orbit terms, and none is a barrier. These values haven't been checked against measurements."}], "members": [{"member": "0.9 per nm², or 1/6 for each (1×1) cell of the unreconstructed face", "r²SCAN+rVV10": 0.41, "RPBE": 0.43, "rev-vdW-DF2": 0.37, "HSE06": 0.41}, {"member": "1.7 per nm², or 1/3 for each (1×1) cell of the unreconstructed face", "r²SCAN+rVV10": 0.73, "RPBE": 0.76, "rev-vdW-DF2": 0.66, "HSE06": 0.74}, {"member": "2.6 per nm², or 1/2 for each (1×1) cell of the unreconstructed face", "r²SCAN+rVV10": 0.92, "RPBE": 0.95, "rev-vdW-DF2": 0.82, "HSE06": 0.94}, {"member": "3.5 per nm², or 2/3 for each (1×1) cell of the unreconstructed face", "r²SCAN+rVV10": 1.08, "RPBE": 1.11, "rev-vdW-DF2": 0.96, "HSE06": 1.11}, {"member": "5.2 per nm², or 1 for each (1×1) cell of the unreconstructed face", "r²SCAN+rVV10": 1.1, "RPBE": 1.17, "rev-vdW-DF2": 0.99, "HSE06": 1.11}, {"member": "7.8 per nm², or 3/2 for each (1×1) cell of the unreconstructed face", "r²SCAN+rVV10": 1.34, "RPBE": 1.39, "rev-vdW-DF2": 1.2, "HSE06": 1.38}], "agreement": {"margin": 0.03, "all methods": {"on_each_member's_sign": {"agree": 6, "disagree": 0}, "on_each_pair's_order": {"agree": 14, "disagree": 0, "too_close_to_tell": 1}}, "RPBE against r²SCAN+rVV10": {"on_each_member's_sign": {"agree": 6, "disagree": 0}, "on_each_pair's_order": {"agree": 14, "disagree": 0, "too_close_to_tell": 1}, "mean_difference": 0.0383, "mean_absolute_difference_as_percent_of_the_mean_size": 4.1, "mean_absolute_difference_in_changes_between_members_as_percent_of_their_mean_size": 5.2}, "rev-vdW-DF2 against r²SCAN+rVV10": {"on_each_member's_sign": {"agree": 6, "disagree": 0}, "on_each_pair's_order": {"agree": 14, "disagree": 0, "too_close_to_tell": 1}, "mean_difference": -0.0967, "mean_absolute_difference_as_percent_of_the_mean_size": 10.4, "mean_absolute_difference_in_changes_between_members_as_percent_of_their_mean_size": 11.1}, "HSE06 against r²SCAN+rVV10": {"on_each_member's_sign": {"agree": 6, "disagree": 0}, "on_each_pair's_order": {"agree": 14, "disagree": 0, "too_close_to_tell": 1}, "mean_difference": 0.0183, "mean_absolute_difference_as_percent_of_the_mean_size": 2.0, "mean_absolute_difference_in_changes_between_members_as_percent_of_their_mean_size": 4.6}}}, {"quantity": "the energy to take off TiCl₄(g), in eV", "methods_and_checks": ["r²SCAN+rVV10. Each value is one local removal from the lowest structure that a search found, with ligands from within 5 Å. What stays behind was only relaxed, so a value is an upper bound, and can jump by several eV between members with the atom that was within reach and how well its hole heals. All the methods share those structures, so their agreement doesn't make such a jump a trend in etching. None has been checked against a measurement. RPBE, rev-vdW-DF2 and HSE06 are single points on the r²SCAN+rVV10 structures and lattice, and of those only rev-vdW-DF2 has dispersion. The cell keeps the untreated lattice, so a modified layer can be strained. Energies have no zero-point, thermal or spin–orbit terms, and none is a barrier."], "members": [{"member": "2.6 per nm², or 1/2 for each (1×1) cell of the unreconstructed face", "note": "Bonds cut: 5 Ti–O and 5 Ti–Cl. It had 1 of its 4 ligands, and took 3 from other atoms.", "r²SCAN+rVV10": 4.51, "RPBE": 0.79, "rev-vdW-DF2": 3.69, "HSE06": 2.95}, {"member": "3.5 per nm², or 2/3 for each (1×1) cell of the unreconstructed face", "note": "Bonds cut: 4 Ti–O and 4 Ti–Cl. It had 2 of its 4 ligands, and took 2 from other atoms.", "r²SCAN+rVV10": 3.35, "RPBE": -0.49, "rev-vdW-DF2": 2.66, "HSE06": 1.72}, {"member": "5.2 per nm², or 1 for each (1×1) cell of the unreconstructed face", "note": "Bonds cut: 2 Ti–O and 6 Ti–Cl. It had 4 of its 4 ligands, but by the net change it left 2 of those behind, and took 2 from other atoms.", "r²SCAN+rVV10": 3.14, "RPBE": -0.65, "rev-vdW-DF2": 2.5, "HSE06": 1.47}, {"member": "7.8 per nm², or 3/2 for each (1×1) cell of the unreconstructed face", "note": "Bonds cut: 2 Ti–Cl. It had 4 of its 4 ligands already.", "r²SCAN+rVV10": 0.27, "RPBE": -1.64, "rev-vdW-DF2": 0.1, "HSE06": -0.71}], "agreement": {"margin": 0.03, "all methods": {"on_each_member's_sign": {"agree": 1, "disagree": 3}, "on_each_pair's_order": {"agree": 6, "disagree": 0}}, "RPBE against r²SCAN+rVV10": {"on_each_member's_sign": {"agree": 1, "disagree": 3}, "on_each_pair's_order": {"agree": 6, "disagree": 0}, "mean_difference": -3.31, "mean_absolute_difference_as_percent_of_the_mean_size": 117.7, "mean_absolute_difference_in_changes_between_members_as_percent_of_their_mean_size": 45.3}, "rev-vdW-DF2 against r²SCAN+rVV10": {"on_each_member's_sign": {"agree": 4, "disagree": 0}, "on_each_pair's_order": {"agree": 6, "disagree": 0}, "mean_difference": -0.58, "mean_absolute_difference_as_percent_of_the_mean_size": 20.6, "mean_absolute_difference_in_changes_between_members_as_percent_of_their_mean_size": 15.5}, "HSE06 against r²SCAN+rVV10": {"on_each_member's_sign": {"agree": 3, "disagree": 1}, "on_each_pair's_order": {"agree": 6, "disagree": 0}, "mean_difference": -1.46, "mean_absolute_difference_as_percent_of_the_mean_size": 51.8, "mean_absolute_difference_in_changes_between_members_as_percent_of_their_mean_size": 16.6}}}]}